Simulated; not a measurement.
{"property": "local vibrational modes of a defect", "host": "silicon", "formula": "Si", "defect": "an interstitial C paired with an interstitial H", "symbol": "C_i–H_i", "charge": "+1", "space_group_of_the_host": "Fd-3m", "series": ["Local modes of an interstitial H paired with another defect, in silicon", "Local modes of C_i–H_i in silicon, by charge", "Local modes of C_i–H_i(+1) across hosts"], "method": "Every value is calculated by DFT, and not measured, in the plane-wave PAW program VASP 6.6.1, and is in the meta-GGA r²SCAN unless it's under another method's name. The cell has 216 sites, on the lattice of r²SCAN in our DFT code, with one mean-value k-point, a cutoff of 500 eV and the PAW files C_GW_new, H_GW and Si. Its charge has a uniform background, and its forces no correction for that. Each run began with a rough one in PBEsol, from neutral atoms, whose mismatch in charge can set off a BRMIX warning there. The form and spin that it starts from were the lowest at this charge in HSE06, in a search of many sites, shapes and spins in our DFT code, on an earlier build, in which this charge is stable for some Fermi levels. That leaves out states whose carrier spreads into the host's bands. Such a search misses a lower form in about 4% of cases. r²SCAN relaxed that start, and moved each light atom (H#2 and C#1) by ±0.02 Å along three axes. The other force constants began as the perfect supercell's in r²SCAN, with guessed springs for new bonds. Those that a local mode needs were then calculated, by further moves along it, until at least 95% of it lay along calculated moves. That analysis is by our own code. To compare methods, r²SCAN, the screened hybrid HSE06 and the GGAs PBEsol and RPBE were each set to relax the defect in a cell of 64 sites with one k-point, and to move it there along the highest of those modes, up to three (only the highest of a degenerate set), allowing for a small change in their shape. All keep that one lattice. Each method's own would change its values. A stretch's anharmonic levels solve Schrödinger's equation on r²SCAN's curve along that mode alone. That leaves out its coupling to bends, rotation and the neighbours' own motion, which matters most for H between two atoms or in a strong hydrogen bond. There is no dispersion term, spin–orbit coupling, temperature or zero-point expansion of the lattice.", "lab_check": "For modes of H, r²SCAN passed a check against 43 measured lines, mostly stretches, in Si, Ge, III–V and II–VI compounds and oxides. Taking the anharmonic fundamental where one is given, it was 3.3% off on average and 12% at worst, and its changes between defects in one host were 15% off, with the right sign in all 61 that were over 3%. Ten of those stretches have only a harmonic value, which was 5% too high on average. With the same anharmonic shifts, HSE06 was about 4% off (mostly too high), PBEsol 6% (mostly too low) and RPBE 3%. For modes of heavier atoms, r²SCAN passed a check against 45 measured lines in semiconductors, with none in an oxide. It found no mode for one. Its harmonic values of the rest were 2.0% off on average and 9% at worst, and its changes between defects in one host were 8% off, with the right sign in 269 of the 270 that were over 3%. HSE06 was about 2% off, and PBEsol and RPBE 3 to 4% too low. Over both H and heavier atoms, 45 isotope shifts were 4.6% off. Most of the measured lines were read in abstracts, reviews and tables, and no mode in a gap of the host's bands was among them.", "known_error": "In four defects in silicon, a 2×2×2 k-mesh changed the local modes in this cell by at most 1.3%. But it changed the two of H beside Pt by 6% and 25%, and H beside Ag didn't converge on it, so a defect with a deep level and a soft bond can be much further off. Harder PAW files at 950 eV changed 115 defects' modes by 0.5% on average and 7% at most. Moving every atom changed three defects' by at most 0.2%. A mode near a band's edge can count as local in one cell and not in another, and one can be missed if it's weakly localised, above all in a gap, or if it lies mostly on a displaced neighbour. Under 1,000 cm⁻¹ HSE06's values, which come from its forces, are now and then rough. ", "definitions": "A local mode here lies outside the perfect crystal's phonon bands (over 1% above their top, or in a gap and 2.5% clear of them), and has at least 30% of its kinetic energy on the light atoms and their neighbours. The defect's other atoms may have modes of their own, which are given apart, and only where they were calculated and lie over 2% above the bands. The point group is that of the atoms within about 3 Å of the defect, to 0.05 Å. Modes that it makes degenerate are given as one, at their mean, since the cell's shape and its k-points can split them, and can lower the point group too. Wavenumbers are harmonic unless they're called anharmonic, and are for each element's commonest isotope. Whether a mode shows in infrared absorption or Raman scattering isn't calculated. A light atom's force constants and own wavenumbers are with every other atom held, along its three principal axes, and aren't lines of a spectrum. Its quartiles are those of the wavenumbers among which its kinetic energy along that axis is shared once all atoms move. Inside the host's bands these are rough, since they rest mostly on the perfect crystal's force constants, and are no sharp lines. A small v is a vacancy.", "structure_in_r²SCAN": {"shape": "One C lies between the sites, with 1 H at 1.10 Å and 3 Si at 1.80 to 1.92 Å. One H lies between the sites, with 1 C at 1.10 Å and 6 Si at 2.31 to 2.68 Å. Those two atoms are 1.10 Å apart.", "point_group": "Cs", "atoms_Å": {"C#1": "0.000 0.000 0.000", "H#2": "0.777 0.776 -0.051", "Si#3": "-0.221 -0.218 1.774", "Si#4": "1.016 -1.530 -0.552", "Si#5": "-1.530 1.016 -0.552", "Si#6": "1.246 1.248 2.723", "Si#7": "-0.307 -3.022 -1.744", "Si#8": "-1.725 -1.723 2.587", "Si#9": "-3.023 -0.306 -1.744"}, "largest_force_left_eV/Å": 0.007}, "electrons_in_r²SCAN": {"net_spin_μB": 0, "least_gap_within_one_spin_at_the_k_point_eV": 0.69, "energies_of_other_net_spins_above_it_unrelaxed_with_64_sites_and_one_k_point_eV": {"2 μB": 0.93}}, "top_of_the_host's_phonon_bands_in_r²SCAN": "519 cm⁻¹, from the force constants of a perfect cell of 216 sites.", "local_modes": [{"r²SCAN_wavenumber_cm⁻¹": 2956, "degeneracy": 1, "lies": "469% above the host's phonon bands", "motion": "It mainly stretches C#1–H#2.", "shares_of_its_kinetic_energy": {"H#2": 0.93, "C#1": 0.07}, "moves_for_a_longest_of_1": {"C#1": "-0.06 -0.06 0.01", "H#2": "0.71 0.71 -0.06"}, "changes_of_bonds_with_those_moves": {"C#1–H#2": 1.08}, "direction_of_H#2's_move": "3° from a ⟨110⟩ direction", "isotopes_in_r²SCAN": [{"change": "D in place of H at H#2", "wavenumber_cm⁻¹": 2167, "shift_cm⁻¹": -788.2, "ratio_of_H's_to_D's": 1.364}, {"change": "¹³C in place of ¹²C at C#1", "wavenumber_cm⁻¹": 2947, "shift_cm⁻¹": -8.4}], "anharmonic_in_r²SCAN": {"fundamental_cm⁻¹": 2807, "change_from_the_harmonic_%": -5.0, "first_overtone_cm⁻¹": 5457, "fundamental_with_D_cm⁻¹": 2089, "ratio_of_H's_to_D's": 1.344, "change_in_C#1–H#2_in_Å_and_energy_in_eV": ["-0.282 2.210", "-0.141 0.398", "0.000 0.000", "0.141 0.225", "0.282 0.686", "0.423 1.186", "0.564 1.634"]}, "by_method_with_64_sites_and_one_k_point_cm⁻¹": {"r²SCAN": 2983, "HSE06": 2994, "PBEsol": 2837, "RPBE": 2905}, "methods'_range_as_%_of_their_mean": 5.4}, {"r²SCAN_wavenumber_cm⁻¹": 1073, "degeneracy": 1, "lies": "107% above the host's phonon bands", "motion": "H#2 moves across its bond to C#1: a bend, or wag.", "shares_of_its_kinetic_energy": {"H#2": 0.94, "C#1": 0.06}, "moves_for_a_longest_of_1": {"C#1": "-0.05 0.05 0.00", "H#2": "0.71 -0.71 0.00"}, "direction_of_H#2's_move": "0° from a ⟨110⟩ direction", "isotopes_in_r²SCAN": [{"change": "D in place of H at H#2", "no_value": "It then mixes with other modes, or no longer counts as local."}, {"change": "¹³C in place of ¹²C at C#1", "wavenumber_cm⁻¹": 1071, "shift_cm⁻¹": -2.3}], "by_method_with_64_sites_and_one_k_point_cm⁻¹": {"r²SCAN": 1087, "HSE06": 1083, "PBEsol": 1013, "RPBE": 1040}, "methods'_range_as_%_of_their_mean": 6.9}, {"r²SCAN_wavenumber_cm⁻¹": 986, "degeneracy": 1, "lies": "90% above the host's phonon bands", "motion": "H#2 moves across its bond to C#1: a bend, or wag.", "shares_of_its_kinetic_energy": {"H#2": 0.88, "C#1": 0.1}, "moves_for_a_longest_of_1": {"C#1": "-0.01 -0.01 -0.10", "H#2": "0.04 0.03 1.00"}, "changes_of_bonds_with_those_moves": {"C#1–Si#3": 0.1}, "direction_of_H#2's_move": "3° from a ⟨100⟩ direction", "isotopes_in_r²SCAN": [{"change": "D in place of H at H#2", "no_value": "It then mixes with other modes, or no longer counts as local."}, {"change": "¹³C in place of ¹²C at C#1", "wavenumber_cm⁻¹": 982, "shift_cm⁻¹": -3.6}], "by_method_with_64_sites_and_one_k_point_cm⁻¹": {"r²SCAN": 976, "HSE06": 978, "PBEsol": 891, "RPBE": 930}, "methods'_range_as_%_of_their_mean": 9.2}, {"r²SCAN_wavenumber_cm⁻¹": 825, "degeneracy": 1, "lies": "59% above the host's phonon bands", "shares_of_its_kinetic_energy": {"C#1": 0.63, "Si#3": 0.28, "H#2": 0.08}, "moves_for_a_longest_of_1": {"C#1": "0.09 0.08 -0.81", "H#2": "0.09 0.08 -0.99", "Si#3": "-0.07 -0.07 0.35"}, "changes_of_bonds_with_those_moves": {"C#1–Si#3": 1.17, "C#1–Si#4": -0.23, "C#1–Si#5": -0.22}, "direction_of_C#1's_move": "9° from a ⟨100⟩ direction", "isotopes_in_r²SCAN": [{"change": "D in place of H at H#2", "no_value": "It then mixes with other modes, or no longer counts as local."}, {"change": "¹³C in place of ¹²C at C#1", "wavenumber_cm⁻¹": 804, "shift_cm⁻¹": -20.7}, {"change": "³⁰Si in place of ²⁸Si at Si#3", "wavenumber_cm⁻¹": 817, "shift_cm⁻¹": -7.8}]}, {"r²SCAN_wavenumber_cm⁻¹": 736, "degeneracy": 1, "lies": "42% above the host's phonon bands", "shares_of_its_kinetic_energy": {"C#1": 0.74, "Si#4": 0.11, "Si#5": 0.1, "H#2": 0.04}, "moves_for_a_longest_of_1": {"C#1": "0.71 -0.71 0.01", "H#2": "0.57 -0.57 0.01", "Si#4": "-0.10 0.21 0.08", "Si#5": "-0.21 0.11 -0.08"}, "changes_of_bonds_with_those_moves": {"C#1–Si#4": -1.18, "C#1–Si#5": 1.19}, "direction_of_C#1's_move": "0° from a ⟨110⟩ direction", "isotopes_in_r²SCAN": [{"change": "D in place of H at H#2", "wavenumber_cm⁻¹": 697, "shift_cm⁻¹": -38.9, "ratio_of_H's_to_D's": 1.056}, {"change": "¹³C in place of ¹²C at C#1", "wavenumber_cm⁻¹": 715, "shift_cm⁻¹": -21.4}]}, {"r²SCAN_wavenumber_cm⁻¹": 558, "degeneracy": 1, "lies": "7% above the host's phonon bands", "shares_of_its_kinetic_energy": {"Si#3": 0.38, "Si#8": 0.18, "Si#6": 0.12, "C#1": 0.1, "Si#4": 0.06, "Si#5": 0.06}, "moves_for_a_longest_of_1": {"C#1": "0.43 0.43 0.24", "H#2": "0.43 0.43 0.80", "Si#3": "-0.59 -0.59 -0.02", "Si#4": "-0.10 -0.30 -0.09", "Si#5": "-0.30 -0.10 -0.10", "Si#6": "0.33 0.33 0.04", "Si#7": "0.13 0.08 0.06", "Si#8": "0.41 0.41 0.02", "Si#9": "0.08 0.13 0.06"}, "changes_of_bonds_with_those_moves": {"C#1–Si#4": 0.4, "C#1–Si#5": 0.4}, "isotopes_in_r²SCAN": [{"change": "¹³C in place of ¹²C at C#1", "wavenumber_cm⁻¹": 556, "shift_cm⁻¹": -1.9}, {"change": "³⁰Si in place of ²⁸Si at Si#3", "wavenumber_cm⁻¹": 551, "shift_cm⁻¹": -6.3}]}, {"r²SCAN_wavenumber_cm⁻¹": 536, "degeneracy": 1, "lies": "3% above the host's phonon bands", "motion": "It's mostly a motion of other atoms, with under a tenth of its kinetic energy on H#2 and C#1.", "shares_of_its_kinetic_energy": {"Si#5": 0.17, "Si#4": 0.17, "Si#3": 0.1, "C#1": 0.08, "Si#9": 0.07, "Si#7": 0.07, "Si#6": 0.06, "Si#8": 0.04}, "moves_for_a_longest_of_1": {"C#1": "0.64 0.63 0.21", "H#2": "0.57 0.57 -0.59", "Si#3": "0.41 0.41 0.33", "Si#4": "-0.33 -0.71 -0.33", "Si#5": "-0.71 -0.33 -0.33", "Si#6": "-0.33 -0.33 -0.22", "Si#7": "0.36 0.37 0.22", "Si#8": "-0.31 -0.31 -0.05", "Si#9": "0.37 0.36 0.22"}, "changes_of_bonds_with_those_moves": {"C#1–Si#3": 0.18, "C#1–Si#4": 0.71, "C#1–Si#5": 0.72}, "isotopes_in_r²SCAN": [{"change": "¹³C in place of ¹²C at C#1", "wavenumber_cm⁻¹": 534, "shift_cm⁻¹": -1.7}]}], "light_atoms_in_r²SCAN": [{"atom": "H#2", "neighbours_Å": {"C#1": 1.099}, "principal_axes": [{"axis": "-0.71 -0.71 0.06", "force_constant_eV/Å²": 30.1, "own_wavenumber_cm⁻¹": 2848, "quartiles_cm⁻¹": [2960, 2960, 2960]}, {"axis": "-0.71 0.71 0.00", "force_constant_eV/Å²": 4.08, "own_wavenumber_cm⁻¹": 1049, "quartiles_cm⁻¹": [1070, 1070, 1070]}, {"axis": "0.04 0.04 1.00", "force_constant_eV/Å²": 3.37, "own_wavenumber_cm⁻¹": 954, "quartiles_cm⁻¹": [990, 990, 990]}], "harmonic_zero_point_energy_saved_by_D_meV": 86}, {"atom": "C#1", "neighbours_Å": {"H#2": 1.099, "Si#3": 1.801, "Si#4": 1.917, "Si#5": 1.918}, "principal_axes": [{"axis": "-0.69 -0.68 0.24", "force_constant_eV/Å²": 36.4, "own_wavenumber_cm⁻¹": 908, "quartiles_cm⁻¹": [340, 420, 540]}, {"axis": "0.16 0.18 0.97", "force_constant_eV/Å²": 23.4, "own_wavenumber_cm⁻¹": 729, "quartiles_cm⁻¹": [460, 820, 820]}, {"axis": "-0.71 0.71 -0.01", "force_constant_eV/Å²": 21.1, "own_wavenumber_cm⁻¹": 692, "quartiles_cm⁻¹": [740, 740, 740]}]}], "bonds_by_method_with_64_sites_and_one_k_point_Å": {"C#1–H#2": {"r²SCAN": 1.097, "HSE06": 1.098, "PBEsol": 1.114, "RPBE": 1.105}}, "host_crystal": {"primitive_cell_Å": ["0.0000 2.7221 -2.7221", "-2.7221 -2.7221 0.0000", "0.0000 2.7221 2.7221"], "supercell_matrices": {"216 sites": [[-3, -6, -3], [-3, 0, 3], [-3, 0, -3]], "64 sites": [[-2, -4, -2], [-2, 0, 2], [-2, 0, -2]]}}, "run_times": ["r²SCAN relaxation, force constants and local modes, in VASP, in the main cell (218 atoms): 10,115 s on 32 vCPUs (AMD EPYC).", "r²SCAN relaxation and displacements, in VASP, in the small cell (66 atoms): 362 s on 16 vCPUs (AMD EPYC).", "HSE06 relaxation and displacements, in VASP, in the small cell (66 atoms): 813 s on 16 vCPUs (AMD EPYC).", "PBEsol relaxation and displacements, in VASP, in the small cell (66 atoms): 154 s on 16 vCPUs (AMD EPYC).", "RPBE relaxation and displacements, in VASP, in the small cell (66 atoms): 139 s on 16 vCPUs (AMD EPYC).", "r²SCAN single point at another spin, in VASP, in the small cell (66 atoms): 55 s on 16 vCPUs (AMD EPYC)."]}